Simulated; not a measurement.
{"material": "R-3m NiBr₂(0001) on C2/m HgCdO₂(100)", "family": "junctions of semiconductors and insulators", "design": {"substrate": "HgCdO2", "film": "NiBr2", "fit": 1}, "method": "One abrupt interface between two stoichiometric slabs in vacuum, at 0 K, with the film strained to the substrate. Indices are on the axes of each space group's standard setting. Each crystal was relaxed beforehand in r²SCAN+rVV10 in VASP. The learned potential PET-MAD ranked its faces and endings, and with D3 chose the arrangement, and but for magnetic metals and some other magnets set the film's thinning and inner displacements and each slab's far face, which DFT holds as they are. r²SCAN+rVV10 in our DFT code (PAW, 480 eV, dipole correction) relaxed up to 6 Å on each side of the interface, and the same atoms of each slab alone, for up to three pairs of endings. The values are those of the pair with the highest work of separation less the cost of its two cuts, which is the potential's less what the bare slabs gain in DFT. Band edges are those of the unstrained bulk crystals in HSE06, plus any spin–orbit shift from r²SCAN in VASP, lined up by the atoms' potentials in each slab's middle, and followed to the interface along any field there.", "check_against_measurements": {"summary": "The valence offsets were compared with published measurements on 103 pairs, whatever face was measured, and the conduction offsets on 40, many of them derived from measured gaps. They were 0.91 and 0.93 eV off (root mean square). Half of the valence offsets were within 0.38 eV, but 19 missed by over 1 eV, and the worst by 3.9 eV. Sorted afterwards, those with a face that is said to be made neutral by a partly filled plane, or with a warning of a field, did no better than predicting no change, and those with a gap of over 6 eV were about 1.2 eV off. The work and the dipole are unchecked. About a fifth of the library was added after this comparison: most of its magnets, ordered alloys and semimetals, every crystal of over 24 atoms, and those with Pr, Nd or a noble gas.", "properties": {"valence offset": {"bar": "missed, with a mean error in a change of 0.92 eV, against a bar of 0.35 and 1.76 for predicting no change", "least_change_taken_as_resolved": "0.95 eV"}, "conduction offset": {"bar": "missed, with a mean error in a change of 0.70 eV, against a bar of 0.35 and 1.42 for predicting no change", "least_change_taken_as_resolved": "0.95 eV"}}}, "known_limit": "Our DFT code often warns that a k-mesh, which is shifted off Γ, lacks the crystal's symmetry. For 107 bulk crystals with that warning, the HSE06 gaps were within 0.1 eV of VASP's. Its effect on the slabs is untested.", "warnings": ["HSE06 can miss a magnet's gap by over 1 eV. It makes those of iron(III)'s and chromium(III)'s oxides too wide, and those of manganese(II)'s compounds too narrow.", "Nothing tests how far the two crystals would react in time, or whether this interface could be grown. Other faces, endings or oxygen contents can give very different values."], "substrate": {"formula": "HgCdO2", "space_group": "C2/m", "lattice_lengths_A": [6.019, 3.463, 6.466], "face": "(100)", "cells_in_the_ending": 1, "outer_planes_before_relaxing": "O, HgCd at 0.7 Å, O at 1.4 Å, O at 2.9 Å", "on_the_relaxed_bare_face": "each element's outermost atom lies at a depth of 0.0 Å for O, 0.5 Å for Hg and 0.6 Å for Cd", "hse06_gap_eV": 1.85, "r2scan_rvv10_gap_without_spin_orbit_coupling_eV": 0.79, "spin_orbit_coupling_included": true, "bare_ionisation_energy_eV": 6.46, "bare_electron_affinity_eV": 4.61}, "film": {"formula": "NiBr2", "space_group": "R-3m", "lattice_lengths_A": [3.643, 3.643, 18.213], "face": "(0001)", "cells_in_the_ending": 1, "outer_planes_before_relaxing": "Br, Ni at 1.4 Å, Br at 2.8 Å", "on_the_relaxed_bare_face": "each element's outermost atom lies at a depth of 0.0 Å for Br and 1.4 Å for Ni", "note": "The lattice lengths are the unstrained crystal's, and the bare levels the strained film's.", "hse06_gap_eV": 3.28, "r2scan_rvv10_gap_without_spin_orbit_coupling_eV": 1.82, "spin_orbit_coupling_included": true, "bare_ionisation_energy_eV": 7.11, "bare_electron_affinity_eV": 3.83}, "fit": "2 cells of NiBr₂(0001) on 1 of HgCdO₂(100), with [11-20] along [010], in 22.4 Å² and 50 atoms; the film is strained by +2.5% and −4.9% in the plane and +1.4% along its normal", "values": {"valence_offset_eV": -0.81, "conduction_offset_eV": 0.62, "work_of_separation_J_per_m2": 0.38, "shortest_distance_across_A": 3.28, "interface_dipole_eV": -0.15, "alignment": "straddling (type I), with the lower conduction edge in HgCdO₂ and the higher valence edge in HgCdO₂"}, "standard_errors": {}, "definitions": {"valence_offset_eV": "The film's valence edge less the substrate's.", "conduction_offset_eV": "The film's conduction edge less the substrate's.", "work_of_separation_J_per_m2": "The energy to part the interface into two relaxed slabs, with the film still strained.", "shortest_distance_across_A": "The shortest distance between an atom of the substrate and one of the film.", "interface_dipole_eV": "How far joining raises the film's levels against the substrate's, from where a common vacuum level puts them."}, "search": ["the learned potential PET-MAD, with D3's dispersion, relaxed 32 placings, and has a work of separation of 0.35 J/m² for this one", "HgCdO₂ ends, before relaxing and in one cell of its face, in O, HgCd at 0.7 Å, O at 1.4 Å, O at 2.9 Å", "NiBr₂ ends, before relaxing and in one cell of its face, in Br, Ni at 1.4 Å, Br at 2.8 Å", "the potential has no spin, and was given Mg in place of Ni", "in the search, magnetic NiBr₂ kept its bulk's structure throughout"], "other_endings": [], "bonding": "shortest distance across 3.28 Å (Br–O, the film's atom first); contacts within 1.17 times their covalent radii and 0.7 Å of both atoms' shortest: none", "magnetism": ["bulk NiBr₂ is antiferromagnetic, with 1.5 µB on Ni, which came lowest from 4 collinear starts in VASP's r²SCAN before it was relaxed, by 5 meV for each magnetic atom; longer and non-collinear orders weren't tried, and the real crystal's may differ", "in our DFT code's spheres, which differ from VASP's, its magnetic atoms nearest the interface have 1.5 µB on Ni, against 1.5 µB on Ni at the bare face; inside the slab they have 1.5 µB on Ni", "NiBr₂'s cells are counted as magnetic ones, and its slab's moments needn't cancel", "NiBr₂'s spin–orbit shifts are for one arbitrary direction of its spins", "with spins started as in the bulk, the joined cell has 4.0 µB, and its parts 4.0"], "moments_of_the_structures_atoms_bohr_magnetons": [0.0, 0.0, -0.0, 0.0, 0.0, 0.0, -0.0, 0.0, 0.0, 0.0, -0.0, 0.0, 0.0, 0.0, -0.0, 0.0, 0.0, 0.0, 0.0, 0.0, 0.0, 0.0, 0.0, 0.0, 0.0, 0.0, 0.0, 0.0, 0.0, 0.0, 0.0, 0.02, 0.17, 1.53, 0.17, -0.17, -1.53, -0.17, 0.17, 1.52, 0.18, 0.17, 1.53, 0.17, -0.17, -1.53, -0.17, 0.17, 1.53, 0.17], "structure": {"cell_A": [[3.463, 0.0, 0.0], [0.0, 6.466, 0.0], [0.0, 0.0, 53.76]], "symbols": "O Hg Cd O O Hg Cd O O Hg Cd O O Hg Cd O O Hg Cd O O Hg Cd O O Hg Cd O O Hg Cd O Br Ni Br Br Ni Br Br Ni Br Br Ni Br Br Ni Br Br Ni Br", "substrate_atoms": 32, "positions_from_the_learned_potential_A": [[1.73, 3.6, 7.26], [1.73, 5.49, 7.79], [3.46, 2.37, 7.89], [1.73, 0.92, 8.34], [0.0, 2.71, 10.14], [0.0, 4.57, 10.75], [1.73, 1.33, 10.67], [3.46, 6.44, 11.34], [1.73, 1.89, 12.91], [1.73, 3.76, 13.6], [0.0, 0.53, 13.6], [1.73, 5.63, 14.28], [0.0, 1.14, 15.83], [0.0, 3.01, 16.51], [1.73, 6.24, 16.51], [0.0, 4.88, 17.2], [1.73, 0.39, 18.74], [1.73, 2.26, 19.43], [0.0, 5.49, 19.43], [1.73, 4.12, 20.11], [0.0, 6.1, 21.66], [0.0, 1.5, 22.34], [1.73, 4.74, 22.34], [0.0, 3.37, 23.03], [1.74, 5.29, 24.59], [1.74, 0.69, 25.2], [0.0, 3.93, 25.26], [1.73, 2.55, 25.81], [0.01, 4.36, 27.59], [0.0, 6.26, 28.13], [1.74, 2.92, 28.05], [0.0, 1.68, 28.68], [0.02, 5.8, 46.5], [1.75, 0.41, 45.06], [0.02, 1.49, 43.62], [1.75, 0.41, 40.34], [0.02, 1.49, 38.91], [0.02, 5.8, 37.47], [0.02, 1.49, 34.19], [0.02, 5.8, 32.75], [1.75, 0.41, 31.32], [1.75, 2.57, 46.5], [0.02, 3.64, 45.06], [1.75, 4.72, 43.62], [0.02, 3.64, 40.34], [1.75, 4.72, 38.91], [1.75, 2.57, 37.47], [1.75, 4.72, 34.19], [1.75, 2.57, 32.75], [0.02, 3.64, 31.32]], "relaxed_positions_A": [[1.73, 3.6, 7.26], [1.73, 5.49, 7.79], [3.46, 2.37, 7.89], [1.73, 0.92, 8.34], [0.0, 2.71, 10.14], [0.0, 4.57, 10.75], [1.73, 1.33, 10.67], [3.46, 6.44, 11.34], [1.73, 1.89, 12.91], [1.73, 3.76, 13.6], [0.0, 0.53, 13.6], [1.73, 5.63, 14.28], [0.0, 1.14, 15.83], [0.0, 3.01, 16.51], [1.73, 6.24, 16.51], [0.0, 4.88, 17.2], [1.73, 0.39, 18.74], [1.73, 2.26, 19.43], [0.0, 5.49, 19.43], [1.73, 4.12, 20.11], [0.0, 6.1, 21.66], [0.0, 1.5, 22.34], [1.73, 4.74, 22.34], [0.0, 3.37, 23.03], [1.73, 5.29, 24.59], [1.73, 0.69, 25.2], [0.0, 3.93, 25.26], [1.73, 2.56, 25.82], [0.01, 4.36, 27.59], [0.0, 6.26, 28.13], [1.74, 2.93, 28.06], [0.0, 1.68, 28.69], [0.02, 5.81, 46.49], [1.75, 0.42, 45.05], [0.02, 1.5, 43.62], [1.75, 0.42, 40.34], [0.02, 1.5, 38.9], [0.02, 5.81, 37.46], [0.02, 1.48, 34.18], [0.02, 5.8, 32.75], [1.75, 0.41, 31.32], [1.75, 2.58, 46.49], [0.02, 3.66, 45.05], [1.75, 4.73, 43.62], [0.02, 3.66, 40.34], [1.75, 4.73, 38.9], [1.75, 2.58, 37.46], [1.75, 4.7, 34.19], [1.75, 2.56, 32.74], [0.02, 3.66, 31.3]], "largest_force_eV_per_A": 0.061}, "run_times": ["structure search with the learned potential PET-MAD and D3 (50 atoms): 124 s on 16 vCPUs (AMD EPYC).", "r²SCAN+rVV10 potentials and edges of a bulk crystal in our DFT code, 2 runs (4 to 6 atoms): 4 to 11 s each on 16 vCPUs (AMD EPYC, Intel Xeon).", "HSE06 band edges of a bulk crystal in our DFT code, 2 runs (4 to 6 atoms): 6 to 20 s each on 16 vCPUs (AMD EPYC, Intel Xeon).", "r²SCAN+rVV10 relaxation of a slab in our DFT code, 3 runs (18 to 50 atoms): 52 to 308 s each on 16 vCPUs (Intel Xeon).", "r²SCAN+rVV10 single point of a slab in our DFT code, 3 runs (18 to 50 atoms): 32 to 117 s each on 16 vCPUs (Intel Xeon)."]}